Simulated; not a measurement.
{"material": "Pnma Cr₃C(001) on P2₁/m V₂O₅(001)", "family": "metals on semiconductors and insulators", "design": {"substrate": "V2O5", "film": "Cr3C", "fit": 1}, "method": "One abrupt interface between two stoichiometric slabs in vacuum, at 0 K, with the film strained to the substrate. Indices are on the axes of each space group's standard setting. Each crystal was relaxed beforehand in r²SCAN+rVV10 in VASP. The learned potential PET-MAD ranked its faces and endings, and with D3 chose the arrangement, and but for magnetic metals and some other magnets set the film's thinning and inner displacements and each slab's far face, which DFT holds as they are. r²SCAN+rVV10 in our DFT code (PAW, 480 eV, dipole correction) relaxed up to 6 Å on each side of the interface, and the same atoms of each slab alone, for up to three pairs of endings. The values are those of the pair with the highest work of separation less the cost of its two cuts, which is the potential's less what the bare slabs gain in DFT. Band edges are those of the unstrained bulk crystals in HSE06, plus any spin–orbit shift from r²SCAN in VASP, lined up by the atoms' potentials in each slab's middle, and followed to the interface along any field there.", "check_against_measurements": {"summary": "The barriers were compared with published measurements on 249 pairs, whatever face was measured and with a pair's two barriers related by its measured gap, and were 0.45 eV off for electrons and 0.53 for holes (root mean square), with the largest misses on wide gaps. Their differences between two substrates under one metal beat predicting none, though for electrons only narrowly without the gaps of over 5 eV, but those between two metals on one substrate didn't: they were 0.44 eV off against 0.38, though 70% of those measured at 0.2 eV or more had the right sign. The works were compared with those of 62 pairs, mostly from liquid drops on ceramics or glass and then raised by 28% (the median by which the solid metals' calculated surface energies exceed their liquids' measured surface tensions), and were 0.76 J/m² too high on average, most of all on nitrides, SiC and diamond, and their differences were worse than predicting none (1.04 against 0.54 J/m²). The dipole is unchecked. Where two metals' barriers were calculated to differ by 0.65 eV or more, the measured difference was typically a third of that, so a ranking of metals is the calculation's, and may not hold in real contacts. The 25 electron barriers that were calculated at 0.6 eV or less, with 1.5 eV or more for holes, were 0.5 eV too low on average. About a fifth of the library was added after this comparison: most of its magnets, ordered alloys and semimetals, every crystal of over 24 atoms, and those with Pr, Nd or a noble gas. Eleven electron barriers with those metals, seven of them Cr's, were then 0.77 eV off, or 0.43 without Cr on BN, which was 2.2 eV too low. Three more were stopped unfinished.", "properties": {"electron barrier": {"bar": "missed, with an error in a change of substrate of 0.63 eV, against a bar of 0.40 and 1.31 for predicting no change", "least_change_taken_as_resolved": "0.65 eV"}, "hole barrier": {"bar": "missed, with an error in a change of substrate of 0.80 eV, against a bar of 0.40 and 1.71 for predicting no change", "least_change_taken_as_resolved": "0.8 eV"}}, "failed": {"a barrier's change between two metals on one substrate": "an error of 0.44 eV, against a bar of 0.40 and 0.38 for predicting no change", "work of separation": "an error in a change of 1.04 J/m², against a bar of 0.45 and 0.54 for predicting no change"}}, "known_limit": "Against measurements of liquid metals on crystals with a gap, this method's works of separation did worse than predicting no change. They are those of ideal, clean faces, and can be many times the measured ones, above all on diamond, SiC and nitrides.", "warnings": ["Nothing tests how far the two crystals would react in time, or whether this interface could be grown. Other faces, endings or oxygen contents can give very different values."], "caution": "Some of these results are doubtful; see the notes after them.", "substrate": {"formula": "V2O5", "space_group": "P2_1/m", "lattice_lengths_A": [6.248, 3.549, 6.996], "face": "(001)", "cells_in_the_ending": 1, "outer_planes_before_relaxing": "O, VO at 1.5 Å, O₂ at 2.2 Å, V at 2.8 Å", "on_the_relaxed_bare_face": "each element's outermost atom lies at a depth of 0.0 Å for O and 1.5 Å for V", "hse06_gap_eV": 2.83, "r2scan_rvv10_gap_without_spin_orbit_coupling_eV": 1.75, "spin_orbit_coupling_included": false, "bare_ionisation_energy_eV": 9.77, "bare_electron_affinity_eV": 6.94}, "film": {"formula": "Cr3C", "space_group": "Pnma", "lattice_lengths_A": [5.187, 6.558, 4.47], "face": "(001)", "cells_in_the_ending": 1, "outer_planes_before_relaxing": "Cr₃, Cr₃ at 0.8 Å, C at 1.2 Å, C at 1.9 Å", "on_the_relaxed_bare_face": "each element's outermost atom lies at a depth of 0.0 Å for Cr and 1.2 Å for C", "note": "The lattice lengths are the unstrained crystal's, and the bare levels the strained film's.", "bare_work_function_eV": 4.58}, "fit": "2 cells of Cr₃C(001) on 3 of V₂O₅(001), with [010] along [100], in 66.5 Å² and 222 atoms; the film is strained by +2.6% and −4.7% in the plane and +2.3% along its normal", "values": {"electron_barrier_eV": 0.28, "hole_barrier_eV": 2.55, "work_of_separation_J_per_m2": 3.62, "shortest_distance_across_A": 1.86, "interface_dipole_eV": -2.64}, "standard_errors": {"electron_barrier_eV": 0.2, "hole_barrier_eV": 0.2, "interface_dipole_eV": 0.2}, "definitions": {"electron_barrier_eV": "The substrate's conduction edge less the Fermi level.", "hole_barrier_eV": "The Fermi level less the substrate's valence edge.", "work_of_separation_J_per_m2": "The energy to part the interface into two relaxed slabs, with the film still strained.", "shortest_distance_across_A": "The shortest distance between an atom of the substrate and one of the film.", "interface_dipole_eV": "How far joining raises the film's levels against the substrate's, from where a common vacuum level puts them.", "standard_errors": "Rough allowances for tied endings, a field in a slab, charge in r²SCAN's bands or a semimetal's gap on the k-mesh. They aren't statistical, and leave out the method's own error."}, "search": ["the learned potential PET-MAD, with D3's dispersion, relaxed 30 placings of 3 pairs of endings, and has a work of separation of 3.51 J/m² for this one", "V₂O₅ ends, before relaxing and in one cell of its face, in O, VO at 1.5 Å, O₂ at 2.2 Å, V at 2.8 Å", "Cr₃C ends, before relaxing and in one cell of its face, in Cr₃, Cr₃ at 0.8 Å, C at 1.2 Å, C at 1.9 Å"], "other_endings": ["in the same DFT with Cr₃C ending in C, Cr₃ at 0.4 Å, Cr₃ at 1.2 Å, C at 1.6 Å, which ranks 0.66 J/m² behind: electron barrier 0.28 eV, hole barrier 2.55 eV, dipole −2.59 eV and work of separation 2.74 J/m², with a bare work function of 4.63 eV for Cr₃C and Cr–O nearest across (its joined cell's furthest atom, of O, moved 1.24 Å; less sure, for charge in r²SCAN's own bands, a rearranged joined cell and the start of a reaction or of mixing)"], "bonding": "shortest distance across 1.86 Å (Cr–O, the film's atom first); contacts within 1.17 times their covalent radii and 0.7 Å of both atoms' shortest: Cr–O 25.6 per nm² at 1.86–2.04 Å, Cr–V 3.0 per nm² at 2.54–2.60 Å", "structure": {"cell_A": [[0.0, 6.248, 0.0], [-10.647, 0.0, 0.0], [0.0, 0.0, 48.0]], "symbols": "O O V O O V O O V O O V O O O O V O O V O O V O O V O O O O V O O V O O V O O V O O O O V O O V O O V O O V O O O O V O O V O O V O O V O O O O V O O V O O V O O V O O O O V O O V O O V O O V O O O O V O O V O O V O O V O O O O V O O V O O V O O V O O C C Cr Cr Cr Cr Cr Cr C C Cr Cr Cr Cr Cr Cr C C Cr Cr Cr Cr Cr Cr C C Cr Cr Cr Cr Cr Cr C C Cr Cr Cr Cr Cr Cr C C Cr Cr Cr Cr Cr Cr C C Cr Cr Cr Cr Cr Cr C C Cr Cr Cr Cr Cr Cr C C Cr Cr Cr Cr Cr Cr C C Cr Cr Cr Cr Cr Cr C C Cr Cr Cr Cr Cr Cr C C Cr Cr Cr Cr Cr Cr", "substrate_atoms": 126, "positions_from_the_learned_potential_A": [[-4.43, 1.88, 6.79], [-4.44, 5.88, 8.17], [-4.43, 1.48, 8.3], [-6.21, 1.51, 8.91], [-4.44, 3.38, 9.04], [-4.44, 4.91, 9.59], [-6.21, 5.21, 10.06], [-4.44, 0.82, 10.54], [-6.21, 1.13, 10.98], [-6.21, 2.66, 11.51], [-4.44, 4.53, 11.68], [-6.21, 4.57, 12.29], [-6.21, 0.15, 12.41], [-4.44, 1.95, 13.78], [-6.21, 4.15, 13.8], [-4.44, 5.95, 15.17], [-4.44, 1.55, 15.31], [-6.21, 1.56, 15.91], [-4.44, 3.43, 16.06], [-4.44, 4.97, 16.6], [-6.21, 5.29, 17.07], [-4.44, 0.85, 17.51], [-6.21, 1.16, 17.98], [-6.21, 2.71, 18.51], [-4.44, 4.58, 18.67], [-6.21, 4.58, 19.27], [-6.21, 0.19, 19.41], [-4.44, 1.99, 20.78], [-6.21, 4.18, 20.79], [-4.5, 6.01, 22.11], [-4.4, 1.75, 22.3], [-6.2, 1.62, 22.95], [-4.44, 3.49, 23.03], [-4.51, 5.1, 23.46], [-6.17, 5.26, 24.26], [-4.48, 0.61, 24.65], [-6.18, 1.23, 24.73], [-5.92, 2.72, 25.46], [-4.43, 4.52, 26.68], [-6.41, 4.26, 26.48], [-6.51, 6.15, 27.08], [-7.43, 2.85, 27.37], [-0.88, 1.88, 6.79], [-0.89, 5.88, 8.17], [-0.89, 1.48, 8.3], [-2.66, 1.51, 8.91], [-0.89, 3.38, 9.04], [-0.89, 4.91, 9.59], [-2.66, 5.21, 10.06], [-0.89, 0.82, 10.54], [-2.67, 1.13, 10.98], [-2.66, 2.66, 11.51], [-0.89, 4.53, 11.68], [-2.66, 4.57, 12.29], [-2.66, 0.15, 12.41], [-0.89, 1.95, 13.78], [-2.66, 4.15, 13.8], [-0.89, 5.95, 15.17], [-0.89, 1.55, 15.31], [-2.66, 1.56, 15.91], [-0.89, 3.43, 16.06], [-0.89, 4.97, 16.6], [-2.66, 5.29, 17.07], [-0.89, 0.85, 17.51], [-2.66, 1.16, 17.98], [-2.66, 2.71, 18.51], [-0.89, 4.58, 18.67], [-2.66, 4.58, 19.27], [-2.66, 0.19, 19.41], [-0.89, 1.99, 20.78], [-2.66, 4.18, 20.79], [-0.87, 6.02, 22.31], [-0.86, 1.64, 22.3], [-2.66, 1.49, 22.92], [-0.93, 3.43, 23.05], [-0.91, 4.96, 23.62], [-2.77, 5.22, 24.2], [-0.88, 0.98, 24.84], [-2.67, 1.01, 24.82], [-2.97, 2.67, 25.21], [-0.94, 4.6, 25.56], [-2.67, 4.17, 26.01], [-2.74, 0.27, 26.65], [-2.09, 2.96, 27.39], [-7.98, 1.88, 6.79], [-7.99, 5.88, 8.17], [-7.98, 1.48, 8.3], [-9.76, 1.51, 8.91], [-7.99, 3.38, 9.04], [-7.99, 4.91, 9.59], [-9.76, 5.21, 10.06], [-7.99, 0.82, 10.54], [-9.76, 1.13, 10.98], [-9.76, 2.66, 11.51], [-7.99, 4.53, 11.68], [-9.76, 4.57, 12.29], [-9.76, 0.15, 12.41], [-7.99, 1.95, 13.78], [-9.76, 4.15, 13.8], [-7.99, 5.95, 15.17], [-7.99, 1.55, 15.31], [-9.76, 1.56, 15.91], [-7.99, 3.43, 16.06], [-7.99, 4.97, 16.6], [-9.76, 5.29, 17.07], [-7.99, 0.85, 17.51], [-9.76, 1.16, 17.98], [-9.76, 2.71, 18.51], [-7.99, 4.58, 18.67], [-9.76, 4.58, 19.27], [-9.76, 0.19, 19.41], [-7.99, 1.99, 20.78], [-9.76, 4.18, 20.79], [-7.96, 6.05, 22.35], [-8.04, 1.67, 22.31], [-9.76, 1.63, 23.07], [-7.96, 3.47, 23.05], [-7.94, 4.98, 23.66], [-9.76, 5.28, 24.18], [-7.93, 0.97, 24.79], [-9.75, 1.23, 25.14], [-9.76, 2.68, 26.16], [-8.0, 4.53, 25.6], [-9.82, 4.63, 26.06], [-9.52, 0.21, 26.67], [-0.03, 4.44, 27.85], [-5.61, 4.35, 41.21], [-4.22, 1.23, 40.38], [-7.29, 4.36, 40.34], [-5.6, 6.17, 40.42], [-5.61, 2.54, 40.41], [-3.02, 6.23, 39.57], [-3.02, 2.48, 39.57], [-4.6, 4.35, 39.55], [-6.76, 1.23, 39.25], [-2.78, 4.35, 38.53], [-4.91, 1.23, 38.23], [-6.44, 5.57, 38.16], [-6.44, 3.14, 38.16], [-3.79, 5.56, 37.29], [-3.79, 3.14, 37.29], [-2.23, 1.23, 37.33], [-5.41, 4.35, 36.88], [-4.07, 1.23, 36.34], [-7.21, 4.35, 35.86], [-5.69, 0.01, 35.86], [-5.69, 2.44, 35.86], [-3.03, 0.02, 35.04], [-3.03, 2.45, 35.04], [-4.54, 4.35, 35.04], [-6.73, 1.23, 34.6], [-2.75, 4.36, 34.02], [-4.94, 1.23, 33.57], [-6.45, 5.57, 33.58], [-6.45, 3.14, 33.58], [-3.8, 5.55, 32.71], [-3.8, 3.17, 32.72], [-2.28, 1.22, 32.76], [-5.41, 4.36, 32.28], [-4.07, 1.23, 31.72], [-7.19, 4.36, 31.27], [-5.68, 0.03, 31.26], [-5.7, 2.42, 31.32], [-3.01, 0.05, 30.44], [-3.0, 2.49, 30.49], [-4.6, 4.34, 30.37], [-6.67, 1.22, 29.85], [-2.79, 4.5, 29.41], [-4.71, 1.34, 29.24], [-6.4, 5.52, 28.9], [-6.53, 3.16, 29.0], [-3.74, 5.77, 28.08], [-3.85, 3.35, 28.15], [-2.31, 1.27, 28.19], [-0.29, 4.35, 41.21], [-9.55, 1.23, 40.38], [-1.96, 4.36, 40.34], [-0.28, 6.17, 40.42], [-0.28, 2.54, 40.41], [-8.34, 6.23, 39.57], [-8.34, 2.48, 39.57], [-9.93, 4.35, 39.55], [-1.44, 1.23, 39.25], [-8.1, 4.35, 38.53], [-10.23, 1.23, 38.23], [-1.12, 5.57, 38.16], [-1.12, 3.14, 38.16], [-9.12, 5.56, 37.29], [-9.12, 3.14, 37.29], [-7.56, 1.23, 37.33], [-0.09, 4.35, 36.88], [-9.39, 1.23, 36.34], [-1.89, 4.35, 35.86], [-0.37, 0.01, 35.86], [-0.37, 2.44, 35.86], [-8.35, 0.02, 35.04], [-8.35, 2.45, 35.04], [-9.87, 4.35, 35.04], [-1.41, 1.23, 34.6], [-8.07, 4.36, 34.02], [-10.26, 1.23, 33.57], [-1.13, 5.57, 33.58], [-1.13, 3.14, 33.58], [-9.11, 5.56, 32.72], [-9.1, 3.15, 32.74], [-7.6, 1.23, 32.75], [-0.1, 4.37, 32.32], [-9.39, 1.21, 31.69], [-1.89, 4.38, 31.26], [-0.39, 0.03, 31.3], [-0.41, 2.44, 31.38], [-8.26, 0.02, 30.43], [-8.27, 2.46, 30.46], [-9.88, 4.28, 30.49], [-1.4, 1.31, 29.97], [-8.11, 4.39, 29.45], [-10.08, 1.45, 29.35], [-1.01, 5.67, 29.12], [-1.13, 3.24, 29.03], [-9.28, 5.69, 28.4], [-9.18, 3.18, 28.13], [-7.67, 1.08, 28.08]], "relaxed_positions_A": [[-4.43, 1.88, 6.79], [-4.44, 5.88, 8.17], [-4.43, 1.48, 8.3], [-6.21, 1.51, 8.91], [-4.44, 3.38, 9.04], [-4.44, 4.91, 9.59], [-6.21, 5.21, 10.06], [-4.44, 0.82, 10.54], [-6.21, 1.13, 10.98], [-6.21, 2.66, 11.51], [-4.44, 4.53, 11.68], [-6.21, 4.57, 12.29], [-6.21, 0.15, 12.41], [-4.44, 1.95, 13.78], [-6.21, 4.15, 13.8], [-4.44, 5.95, 15.17], [-4.44, 1.55, 15.31], [-6.21, 1.56, 15.91], [-4.44, 3.43, 16.06], [-4.44, 4.97, 16.6], [-6.21, 5.29, 17.07], [-4.44, 0.85, 17.51], [-6.21, 1.16, 17.98], [-6.21, 2.71, 18.51], [-4.44, 4.58, 18.67], [-6.21, 4.58, 19.27], [-6.21, 0.19, 19.41], [-4.44, 1.99, 20.78], [-6.21, 4.18, 20.79], [-4.54, 6.02, 22.14], [-4.43, 1.77, 22.31], [-6.19, 1.6, 23.03], [-4.46, 3.51, 23.01], [-4.5, 5.12, 23.5], [-6.15, 5.23, 24.38], [-4.46, 0.62, 24.66], [-6.18, 1.21, 24.88], [-5.88, 2.74, 25.53], [-4.37, 4.65, 26.64], [-6.36, 4.36, 26.41], [-6.47, 6.35, 27.01], [-7.4, 3.01, 27.38], [-0.88, 1.88, 6.79], [-0.89, 5.88, 8.17], [-0.89, 1.48, 8.3], [-2.66, 1.51, 8.91], [-0.89, 3.38, 9.04], [-0.89, 4.91, 9.59], [-2.66, 5.21, 10.06], [-0.89, 0.82, 10.54], [-2.67, 1.13, 10.98], [-2.66, 2.66, 11.51], [-0.89, 4.53, 11.68], [-2.66, 4.57, 12.29], [-2.66, 0.15, 12.41], [-0.89, 1.95, 13.78], [-2.66, 4.15, 13.8], [-0.89, 5.95, 15.17], [-0.89, 1.55, 15.31], [-2.66, 1.56, 15.91], [-0.89, 3.43, 16.06], [-0.89, 4.97, 16.6], [-2.66, 5.29, 17.07], [-0.89, 0.85, 17.51], [-2.66, 1.16, 17.98], [-2.66, 2.71, 18.51], [-0.89, 4.58, 18.67], [-2.66, 4.58, 19.27], [-2.66, 0.19, 19.41], [-0.89, 1.99, 20.78], [-2.66, 4.18, 20.79], [-0.89, 6.0, 22.27], [-0.88, 1.65, 22.3], [-2.7, 1.51, 22.9], [-0.92, 3.43, 23.06], [-0.88, 4.98, 23.61], [-2.76, 5.22, 24.22], [-0.91, 0.86, 24.67], [-2.67, 1.03, 24.82], [-3.02, 2.69, 25.23], [-0.94, 4.63, 25.59], [-2.65, 4.17, 25.98], [-2.7, 0.45, 26.69], [-2.06, 3.08, 27.43], [-7.98, 1.88, 6.79], [-7.99, 5.88, 8.17], [-7.98, 1.48, 8.3], [-9.76, 1.51, 8.91], [-7.99, 3.38, 9.04], [-7.99, 4.91, 9.59], [-9.76, 5.21, 10.06], [-7.99, 0.82, 10.54], [-9.76, 1.13, 10.98], [-9.76, 2.66, 11.51], [-7.99, 4.53, 11.68], [-9.76, 4.57, 12.29], [-9.76, 0.15, 12.41], [-7.99, 1.95, 13.78], [-9.76, 4.15, 13.8], [-7.99, 5.95, 15.17], [-7.99, 1.55, 15.31], [-9.76, 1.56, 15.91], [-7.99, 3.43, 16.06], [-7.99, 4.97, 16.6], [-9.76, 5.29, 17.07], [-7.99, 0.85, 17.51], [-9.76, 1.16, 17.98], [-9.76, 2.71, 18.51], [-7.99, 4.58, 18.67], [-9.76, 4.58, 19.27], [-9.76, 0.19, 19.41], [-7.99, 1.99, 20.78], [-9.76, 4.18, 20.79], [-7.9, 6.02, 22.35], [-7.99, 1.66, 22.31], [-9.74, 1.59, 22.97], [-7.94, 3.45, 23.07], [-7.94, 4.97, 23.69], [-9.75, 5.26, 24.15], [-7.94, 0.96, 24.76], [-9.75, 1.22, 24.97], [-9.82, 2.72, 25.69], [-8.0, 4.57, 25.63], [-9.8, 4.62, 26.14], [-9.66, 0.21, 26.54], [0.02, 4.56, 27.9], [-5.54, 4.57, 41.23], [-4.15, 1.45, 40.41], [-7.22, 4.57, 40.36], [-5.53, 6.38, 40.44], [-5.53, 2.75, 40.44], [-2.94, 6.44, 39.59], [-2.94, 2.7, 39.59], [-4.53, 4.57, 39.57], [-6.69, 1.44, 39.27], [-2.7, 4.57, 38.56], [-4.83, 1.44, 38.26], [-6.37, 5.79, 38.18], [-6.37, 3.35, 38.18], [-3.72, 5.78, 37.31], [-3.72, 3.36, 37.32], [-2.16, 1.44, 37.36], [-5.34, 4.57, 36.9], [-4.0, 1.44, 36.36], [-7.14, 4.57, 35.88], [-5.62, 0.23, 35.89], [-5.62, 2.66, 35.89], [-2.96, 0.23, 35.06], [-2.96, 2.66, 35.06], [-4.47, 4.57, 35.07], [-6.66, 1.45, 34.62], [-2.68, 4.57, 34.04], [-4.87, 1.44, 33.6], [-6.38, 5.78, 33.6], [-6.38, 3.36, 33.6], [-3.74, 5.77, 32.77], [-3.74, 3.36, 32.77], [-2.16, 1.44, 32.75], [-5.33, 4.57, 32.3], [-4.01, 1.45, 31.75], [-7.14, 4.6, 31.32], [-5.61, 0.23, 31.28], [-5.63, 2.67, 31.34], [-2.95, 0.22, 30.52], [-2.92, 2.72, 30.53], [-4.56, 4.54, 30.37], [-6.61, 1.42, 29.92], [-2.69, 4.67, 29.45], [-4.61, 1.48, 29.37], [-6.3, 5.72, 28.87], [-6.51, 3.38, 28.99], [-3.61, 5.87, 28.09], [-3.87, 3.58, 28.2], [-2.29, 1.42, 28.26], [-0.22, 4.57, 41.23], [-9.47, 1.45, 40.41], [-1.89, 4.57, 40.36], [-0.21, 6.38, 40.44], [-0.21, 2.75, 40.44], [-8.27, 6.44, 39.59], [-8.27, 2.7, 39.59], [-9.86, 4.57, 39.57], [-1.36, 1.44, 39.27], [-8.03, 4.57, 38.56], [-10.16, 1.44, 38.26], [-1.05, 5.79, 38.18], [-1.05, 3.35, 38.18], [-9.04, 5.78, 37.31], [-9.04, 3.36, 37.32], [-7.48, 1.44, 37.36], [-0.02, 4.57, 36.9], [-9.32, 1.44, 36.36], [-1.81, 4.57, 35.88], [-0.3, 0.23, 35.89], [-0.3, 2.66, 35.89], [-8.28, 0.23, 35.06], [-8.28, 2.66, 35.06], [-9.8, 4.57, 35.07], [-1.34, 1.45, 34.62], [-8.0, 4.57, 34.04], [-10.19, 1.44, 33.6], [-1.06, 5.78, 33.6], [-1.06, 3.36, 33.6], [-9.05, 5.78, 32.77], [-9.05, 3.35, 32.78], [-7.46, 1.43, 32.73], [-0.02, 4.58, 32.35], [-9.31, 1.43, 31.71], [-1.83, 4.58, 31.29], [-0.3, 0.24, 31.34], [-0.33, 2.68, 31.41], [-8.15, 0.23, 30.49], [-8.16, 2.7, 30.57], [-9.82, 4.52, 30.52], [-1.35, 1.48, 30.04], [-8.05, 4.66, 29.48], [-9.98, 1.56, 29.48], [-0.98, 5.85, 29.12], [-1.0, 3.35, 29.03], [-9.24, 5.97, 28.34], [-9.07, 3.43, 28.26], [-7.52, 1.28, 28.15]], "largest_force_eV_per_A": 0.074}, "notes_on_the_results": {"warnings": ["The Fermi level has reached r²SCAN's own conduction band, whose carriers hold it back, so the barriers are less sure. The edges are read just behind the relaxed atoms.", "The joined cell has rearranged, moving an atom of O in V₂O₅ by 1.7 Å, and another search could end elsewhere.", "The crystals have begun to react or mix, and the values include that. These atoms have lost at least half of their shortest bonds to their own crystal, and are bonded to the other: 2 O of V₂O₅ (from V to Cr)."]}, "run_times": ["structure search with the learned potential PET-MAD and D3 (222 atoms): 811 s on 16 vCPUs (AMD EPYC).", "r²SCAN+rVV10 potentials and edges of a bulk crystal in our DFT code (14 atoms): 6 s on 16 vCPUs (AMD EPYC).", "HSE06 band edges of a bulk crystal in our DFT code (14 atoms): 11 s on 16 vCPUs (AMD EPYC).", "r²SCAN+rVV10 relaxation of a slab in our DFT code, 7 runs (96 to 222 atoms): 82 to 4,052 s each on 16 vCPUs (AMD EPYC, Intel Xeon).", "r²SCAN+rVV10 single point of a slab in our DFT code, 2 runs (222 atoms): 479 to 634 s each on 60 vCPUs (AMD EPYC, Intel Xeon).", "r²SCAN+rVV10 single point of a slab in our DFT code, 3 runs (96 to 126 atoms): 169 to 403 s each on 16 vCPUs (Intel Xeon)."]}